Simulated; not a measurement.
{"material": "amorphous Si₅₀La₃₈Al₇Ti₅ oxide", "family": "silicate, aluminate and oxynitride glasses", "design": {"Al": 7, "Mg": 0, "Sr": 0, "La": 38, "Y": 0, "Sc": 0, "Ta": 0, "Ti": 5, "nitrogen": 0}, "nominal_atomic_percent": {"Si": 18.02, "La": 13.69, "Al": 2.52, "Ti": 1.8, "O": 63.96}, "method": "One small cell of this glass, which a learned potential quenched from the melt. r²SCAN in the DFT code relaxed the atoms without spin, in a cell whose volume the potential had set, and HSE06 was run on the result. A gap lies between a cell's highest filled and lowest empty levels at Γ, so tail and defect states count. The formation energy is from the elements' crystals and O₂ and N₂ molecules, with no correction. The quench is many orders of magnitude faster than any real melt's, and the glass has no hydrogen or pores, so a deposited film may be denser or lighter. This composition may crystallise or unmix when it is really melted.", "check_against_measurements": "None of these values has been checked against measurements.", "atoms_in_the_cell": {"Al": 2, "La": 10, "O": 50, "Si": 14, "Ti": 2}, "shows_crystalline_order": false, "formation_energy_ev_per_atom": -3.26, "r2scan_gap_ev": 3.703, "hse06_gap_ev": 5.015, "relaxation": {"converged": true, "steps": 12, "energy_change_ev": -0.183, "largest_force_left_ev_per_angstrom": 0.053}, "structure_from_the_learned_potential": {"cubic_cell_side_angstrom": 10.421, "positions_angstrom": {"Al": [[0.395, 3.307, 7.588], [8.655, 2.873, 2.907]], "La": [[2.332, 9.236, 4.645], [2.777, 6.035, 7.81], [0.278, 5.897, 5.279], [6.837, 7.116, 5.59], [3.781, 5.775, 3.886], [9.113, 0.318, 6.299], [7.272, 5.945, 9.658], [4.029, 0.888, 0.89], [8.717, 9.729, 10.198], [0.165, 6.197, 1.311]], "O": [[9.602, 9.127, 7.978], [6.688, 3.573, 6.147], [10.273, 7.514, 3.342], [4.194, 0.859, 4.372], [5.237, 9.331, 8.222], [8.561, 8.591, 5.103], [8.175, 5.982, 1.533], [3.934, 8.826, 10.42], [6.759, 3.764, 9.192], [7.591, 0.309, 8.271], [8.743, 2.605, 4.689], [5.078, 8.87, 5.01], [6.827, 0.323, 4.117], [4.943, 5.663, 6.137], [2.42, 7.033, 5.285], [8.372, 9.272, 2.53], [3.05, 9.457, 2.293], [1.399, 8.032, 0.725], [6.11, 0.128, 1.544], [3.079, 1.689, 6.596], [5.714, 5.373, 1.099], [5.304, 1.418, 8.951], [1.432, 5.052, 3.385], [7.22, 3.832, 2.708], [4.876, 6.764, 8.958], [2.055, 2.269, 4.119], [3.49, 6.809, 1.763], [6.191, 6.165, 3.523], [5.848, 0.67, 6.404], [9.449, 7.221, 9.764], [0.044, 10.003, 4.264], [3.344, 4.026, 2.198], [0.496, 6.843, 7.495], [2.258, 1.091, 9.105], [9.182, 3.589, 7.045], [4.371, 3.26, 10.346], [6.634, 8.267, 10.155], [0.633, 3.227, 9.32], [1.488, 4.389, 6.752], [10.177, 3.503, 2.255], [4.56, 3.706, 7.758], [2.51, 5.378, 10.069], [2.039, 9.773, 6.876], [8.346, 1.355, 2.15], [8.434, 5.249, 5.105], [10.297, 0.813, 10.242], [0.564, 1.556, 7.15], [1.884, 2.114, 1.063], [8.212, 6.859, 7.55], [4.256, 3.441, 5.094]], "Si": [[9.439, 8.843, 3.742], [1.06, 1.86, 10.067], [5.185, 4.08, 6.309], [7.34, 0.193, 2.561], [3.332, 2.09, 5.07], [6.876, 5.338, 2.297], [5.343, 3.071, 9.07], [2.007, 0.82, 7.484], [5.481, 10.412, 4.967], [8.26, 3.763, 5.731], [9.608, 7.52, 8.141], [5.179, 8.267, 9.476], [2.905, 8.24, 1.206], [6.024, 0.31, 7.975]], "Ti": [[3.862, 4.964, 0.723], [1.556, 3.308, 2.644]]}}, "structure_relaxed_by_dft": {"cubic_cell_side_angstrom": 10.421, "positions_angstrom": {"Al": [[0.45, 3.439, 7.61], [8.6, 2.832, 2.974]], "La": [[2.237, 9.232, 4.528], [2.828, 6.136, 7.835], [0.251, 5.92, 5.352], [6.825, 7.077, 5.597], [3.748, 5.75, 3.903], [9.224, 0.25, 6.337], [7.325, 5.89, 9.649], [4.005, 0.823, 0.79], [8.686, 9.747, 10.197], [0.175, 6.24, 1.343]], "O": [[9.62, 9.116, 8.053], [6.741, 3.714, 6.243], [10.324, 7.581, 3.342], [4.114, 0.787, 4.42], [5.247, 9.325, 8.201], [8.549, 8.566, 5.098], [8.194, 5.957, 1.546], [3.981, 8.728, 10.366], [6.829, 3.664, 9.225], [7.594, 0.309, 8.226], [8.694, 2.598, 4.775], [5.023, 8.821, 5.067], [6.725, 0.249, 4.069], [4.862, 5.644, 6.139], [2.384, 7.08, 5.21], [8.321, 9.231, 2.514], [3.052, 9.454, 2.198], [1.446, 7.997, 0.647], [6.114, 0.107, 1.457], [3.079, 1.7, 6.655], [5.734, 5.355, 1.079], [5.297, 1.383, 8.929], [1.388, 5.021, 3.407], [7.2, 3.826, 2.736], [5.013, 6.753, 8.853], [2.051, 2.281, 4.186], [3.481, 6.783, 1.8], [6.167, 6.172, 3.513], [5.829, 0.663, 6.379], [9.472, 7.163, 9.787], [10.377, 10.061, 4.223], [3.3, 3.996, 2.204], [0.566, 6.895, 7.539], [2.178, 1.08, 9.096], [9.314, 3.911, 6.97], [4.427, 3.191, 10.381], [6.712, 8.261, 10.103], [0.649, 3.306, 9.347], [1.612, 4.463, 6.781], [10.157, 3.405, 2.338], [4.603, 3.693, 7.807], [2.633, 5.396, 10.049], [1.787, 9.874, 6.765], [8.312, 1.313, 2.216], [8.419, 5.286, 4.969], [10.207, 0.913, 10.224], [0.535, 1.705, 7.153], [1.848, 2.111, 1.069], [8.289, 6.842, 7.516], [4.342, 3.366, 5.129]], "Si": [[9.399, 8.853, 3.728], [1.014, 1.905, 10.079], [5.191, 4.082, 6.355], [7.286, 0.148, 2.545], [3.348, 2.075, 5.12], [6.879, 5.337, 2.301], [5.398, 3.032, 9.099], [1.921, 0.874, 7.468], [5.428, 10.353, 4.978], [8.285, 3.858, 5.722], [9.644, 7.502, 8.183], [5.262, 8.235, 9.434], [2.945, 8.19, 1.165], [6.029, 0.3, 7.946]], "Ti": [[3.899, 4.895, 0.753], [1.505, 3.287, 2.703]]}}, "run_times": ["a learned potential's quench at 7 K/ps in LAMMPS, 4 melts to a run, 4 runs (397 to 402 atoms): 2,724 to 2,747 s each on 4 vCPUs (Intel Xeon).", "a learned potential's quench of 6 small cells in LAMMPS (78 atoms): 266 s on 4 vCPUs (AMD EPYC).", "r²SCAN relaxation, 6 runs (78 to 83 atoms): 50 to 157 s each on 16 vCPUs (Intel Xeon).", "r²SCAN single point, 6 runs (78 to 83 atoms): 9 to 21 s each on 16 vCPUs (Intel Xeon).", "HSE06 single point, 6 runs (78 to 83 atoms): 24 to 52 s each on 16 vCPUs (Intel Xeon)."]}